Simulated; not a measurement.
{"formula": "In2SnO5", "space_group": "Cmcm", "property": "orbital make-up of the electronic states", "method": {"name": "r²SCAN, with Löwdin's projections of the states", "program": "our DFT code", "known_error": "In our tests on 61 crystals, our DFT code and VASP agreed within 0.05 eV on a centre and 1 point on a share nine times in ten, but another choice of orbitals often changes a share by 10 to 60% of itself, and typically moves a centre by 0.1 eV, or by 0.3 for an early metal's d and 0.7 for a metal's p."}, "notes": ["Our DFT code projects the states on free atoms' orbitals, made orthogonal by Löwdin's method, and our own script averages over energy, so counts and shares are approximate.", "A shell's centre is the mean energy of the middle 80% of its filled states, over all its element's atoms, and its marks are the means around their 10% and 90% points. Its count includes its share of the bonds, so a formally empty shell has one too.", "What a shell has below the lowest energy that is counted, as in the 2s bands of N, O and F, is left out, so its count can be short.", "Energies are from the valence-band top, and states are counted down to −12 eV, or −17 for Sn 5s and In 5s. A shell may have gaps between its marks, so its centre is a mean and needn't be a level. Weight in a distant band can pull a mark far out, and the centre too.", "The shares of the highest filled and the lowest empty state are means over any states that are degenerate with them. Those within 0.3 eV can differ, since a flatter band nearby can outweigh that state.", "The rest of the states lies in shells that aren't named, such as most elements' outer s, or in no orbital, as between the atoms.", "These states are calculated without spin–orbit coupling, which would split In 5p and Sn 5p.", "The remaining notes are on the crystal's structure and ground state.", "The gap of an oxide of Zn, Cd, In or tetravalent Sn in r²SCAN is often half the real one."], "structure": {"cell": {"a": 4.019, "b": 10.726, "c": 10.5}, "sites": [["Sn", "4c", 0, 0.182, 0.25], ["In", "8f", 0, 0.1379, 0.5668], ["O", "4c", 0, 0.7451, 0.25], ["O", "8f", 0, 0.0503, 0.1158], ["O", "8f", 0, 0.2995, 0.0866]], "relaxed_in": "r²SCAN", "starting_structure": "a guess, made by putting other elements into a known structure and scaling its cell"}, "values": {"filled_shells": {"Sn 5s": {"electrons_per_atom": 0.6, "centre_eV": -6.04, "lower_mark_eV": -6.9, "upper_mark_eV": -3.8}, "Sn 5p": {"electrons_per_atom": 0.9, "centre_eV": -3.29, "lower_mark_eV": -4.8, "upper_mark_eV": -1.5}, "In 5s": {"electrons_per_atom": 0.6, "centre_eV": -4.57, "lower_mark_eV": -7.0, "upper_mark_eV": -2.7}, "In 5p": {"electrons_per_atom": 0.7, "centre_eV": -2.69, "lower_mark_eV": -4.4, "upper_mark_eV": -1.2}, "O 2p": {"electrons_per_atom": 5.0, "centre_eV": -1.91, "lower_mark_eV": -4.7, "upper_mark_eV": -0.4}}, "shares_within_0.3_eV_of_the_valence_band_top_percent": {"O 2p": 95, "In 5p": 1, "the rest": 4}, "shares_within_0.3_eV_of_the_conduction_band_bottom_percent": {"In 5s": 45, "Sn 5s": 19, "O 2p": 7, "In 5p": 3, "Sn 5p": 1, "the rest": 26}, "shares_of_the_highest_filled_state_percent": {"O 2p": 96, "the rest": 4}, "shares_of_the_lowest_empty_state_percent": {"In 5s": 49, "Sn 5s": 21, "O 2p": 2, "In 5p": 1, "the rest": 27}}, "ground_state": {"method": "r²SCAN", "program": "our DFT code", "energy_above_hull_meV_per_atom": 58, "magnetic_order": "none"}, "run_times": {"this_property": ["Our DFT code, r²SCAN single point with density of states (16 atoms, 147 k-points, 1,350-point k-mesh for the density of states): 27 s on 16 vCPUs (AMD EPYC)."]}}